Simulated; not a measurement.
{"property": "nucleation of a metal on a surface: a small cluster, flat against heaped", "metal": "Zn", "atoms": 5, "substrate": "W(110), with half a layer of O in threefold hollows (2×1)", "series": ["Zn clusters on W(110), with half a layer of O in threefold hollows (2×1), by the number of atoms", "Clusters of 5 atoms on W(110), with half a layer of O in threefold hollows (2×1), by the metal", "Clusters of 5 Zn atoms, by the substrate"], "slab": "The slab was cut from the bulk crystal, with 4 atomic layers. The lowest 2 are held at the bulk's places. Its cell has 72 atoms.", "method": "Plane-wave PAW DFT, with a dipole correction, a 3×3 k-mesh and 0.15 eV of Gaussian smearing, from which the energies are extrapolated to none. r²SCAN+rVV10 (cutoff 570 eV) chose the structures. RPBE (510 eV) and PBEsol (510 eV) relaxed those again wherever they give a value, with no wider search. All are on r²SCAN+rVV10's lattice. In the DFT code each final energy had a search for lower electronic states with collinear spins, which doesn't try every magnetic order. There is no spin–orbit, zero-point or thermal term, and no vibrations were calculated. The free atom is in each method's lowest state, which needn't be the real atom's.", "search": "The learned potentials PET-MAD-S v1.6.0 and PET-OMat-S v1.0.0 (with D3) and a third one relaxed 490 random, grown and altered starts, and any that split or came within 4.3 Å of its periodic image was dropped. r²SCAN+rVV10 at 450 eV on a 2×2 k-mesh shifted off Γ began to relax 23 of their low structures, and went on with 8, of which 4 had the full settings. A potential also chose some of the relaxations' steps, but every structure here ends on DFT's own forces (at most 0.06 eV/Å, or 0.08 in the other relaxed methods).", "definitions": "A cluster is heaped if an atom sits on top of others, or stands over 1.2 Å above one and clearly further from the slab, so an upright one counts. Any other is called flat, and can be tilted, puckered or even three-dimensional. Either may be a saddle. One under which a bond of the slab has parted counts apart, as reacted. Reactions, alloying and defects weren't searched for. But for their difference, the energies are of the lower of flat and heaped, and a positive binding is a gain.", "known_errors": "This method missed our own marks against measurements. In r²SCAN+rVV10, dimers' binding on metals had a median error of 47% (0.09 eV; always guessing the measured median gives 34%), too strong in 6 of 14, with the right sign in 10 of 11 changes over 0.1 eV. Lone atoms' binding, nearly all on metals, had a median error of 26% (0.53 eV; always guessing the measured median gives 15%), too strong in 21 of 26, with the right sign in 48 of 62 changes over 0.1 eV. Whether the flat cluster of six is the lower gave the observed wetting in 50 of 59 pairs, and wrongly said 'wets' in 9 and 'does not wet' in 0, while guessing that metals alone are wetted gets 50. No nitride, silica or passivated face was among these. A search of twice the effort from another seed, on 25 random pairs of this sort, ended over 0.1 eV lower for 8 of 129 structures and as much higher for 1 (by at most 1.2 eV, or 11% of that one's binding against free atoms). It found 6 forms that the first hadn't, and missed 3. With a denser mesh (and a metal one layer thicker) or a wider sheet, the binding per atom of 12 clusters of four against free atoms moved by at most 0.09 eV (2%). Heaped less flat moved by at most 0.11 eV (10% of its mean size), but for one case whose new search missed the lowest heap, by 2.0 eV.", "doubts": ["Some of these results are doubtful; see the notes after them."], "note": "Its flat form's atoms differ in height by 1.0 Å, so that form isn't a level layer.", "energies_eV": {"heaped less flat, for the whole cluster (positive if flat is lower)": {"r²SCAN+rVV10": 0.34, "RPBE": 0.17, "PBEsol": 0.34}, "binding per atom, against lone adatoms": {"r²SCAN+rVV10": 0.24, "RPBE": 0.15, "PBEsol": 0.18}, "binding of the last atom, against a lone adatom": {"r²SCAN+rVV10": 0.48, "RPBE": 0.23, "PBEsol": 0.4}, "energy per atom over the bulk metal": {"r²SCAN+rVV10": 0.32, "RPBE": 0.22, "PBEsol": 0.32}, "binding per atom, against free atoms": {"r²SCAN+rVV10": 1.37, "RPBE": 0.52, "PBEsol": 1.26}, "binding against two clusters, of 3 and 2 atoms": {"r²SCAN+rVV10": 0.03, "RPBE": 0.03, "PBEsol": -0.1}}, "agreement_on_the_sign": {"heaped less flat, for the whole cluster (positive if flat is lower)": "all 3 methods agree", "binding per atom, against lone adatoms": "all 3 methods agree"}, "structures_in_r²SCAN+rVV10": {"surface_cell_ang": [[10.95, 0.0], [-3.65, 10.32]], "flat": {"shape": "three-dimensional", "raised_atoms": 0, "distances_between_neighbours_ang": [2.52, 2.54, 2.58, 2.68, 3.0], "each_atom's_nearest_in_the_slab_ang": ["W 2.75, W 2.77, O 2.87, W 2.92, O 3.01, O 3.08", "O 2.28, O 2.40", "O 2.61, W 2.77, W 2.88, W 2.99", "W 2.68, W 2.71, W 2.80, O 2.83, O 3.07", "O 2.44, W 2.70, W 2.76"], "heights_over_the_clean_slab's_highest_atom_but_H_ang": [1.07, 1.94, 1.11, 0.96, 1.05], "largest_move_of_a_slab_atom_but_H_ang": 0.12, "bader_charge_e": 0.76, "atoms'_Hirshfeld_moments_muB": [0.0, 0.0, 0.0, 0.0, 0.0], "moment_of_the_cell_muB": 0.0, "work_function_eV": 4.47, "binding_within_the_cluster_lifted_off_and_frozen_eV": 0.75, "binding_of_that_frozen_cluster_to_the_slab_eV": 6.1, "distance_to_its_periodic_image_ang": 5.9, "atoms_from_its_middle_ang": ["Zn -2.90 -1.82 -0.16", "Zn -0.80 -0.74 0.71", "Zn 1.22 0.84 -0.11", "Zn 0.54 3.32 -0.27", "Zn 1.94 -1.60 -0.17"], "nearest_slab_atoms_ang": ["O -1.13 0.48 -1.19", "O -0.23 -2.12 -1.17", "W 1.01 4.88 -2.40", "W 2.82 -0.29 -2.37", "W 1.92 2.28 -2.37", "W -2.66 -0.31 -2.44", "W 1.12 -3.04 -2.37", "W -1.74 -2.91 -2.42", "W -0.75 2.11 -2.44", "O -2.11 3.04 -1.21", "W 0.17 -0.46 -2.46", "W -4.37 -3.03 -2.37", "O -5.73 -2.08 -1.16", "O 3.46 3.10 -1.19", "W 3.74 -2.87 -2.34", "O 2.51 5.66 -1.19", "W -1.59 4.72 -2.34", "O 4.35 0.52 -1.19"]}, "heaped": {"shape": "three-dimensional", "raised_atoms": 1, "distances_between_neighbours_ang": [2.41, 2.41, 2.44, 2.57, 2.9], "each_atom's_nearest_in_the_slab_ang": ["O 2.28", "O 2.12", "W 2.74, W 2.75, W 2.79, O 2.87", "W 2.65, O 2.70, W 2.81, W 2.84", "O 2.72"], "heights_over_the_clean_slab's_highest_atom_but_H_ang": [0.93, 1.9, 1.05, 1.0, 2.45], "largest_move_of_a_slab_atom_but_H_ang": 0.19, "bader_charge_e": 0.81, "atoms'_Hirshfeld_moments_muB": [0.0, 0.0, 0.0, 0.0, 0.0], "moment_of_the_cell_muB": 0.0, "work_function_eV": 4.32, "binding_within_the_cluster_lifted_off_and_frozen_eV": 0.63, "binding_of_that_frozen_cluster_to_the_slab_eV": 5.88, "distance_to_its_periodic_image_ang": 5.0, "atoms_from_its_middle_ang": ["Zn -3.38 -0.77 -0.54", "Zn -1.51 0.40 0.43", "Zn 2.58 -1.03 -0.42", "Zn 1.55 1.69 -0.46", "Zn 0.77 -0.28 0.98"], "nearest_slab_atoms_ang": ["O -0.97 1.34 -1.38", "O -5.46 -1.25 -1.33", "W -2.49 0.55 -2.65", "W 2.10 3.13 -2.62", "W -4.21 -2.21 -2.64", "O -0.11 -1.26 -1.40", "W 3.01 0.55 -2.62", "W 3.92 -2.03 -2.59", "W 1.27 -2.18 -2.60", "W 0.35 0.39 -2.64", "W -5.11 0.42 -2.61", "W -1.59 -2.05 -2.61", "O 4.55 1.38 -1.42", "O 3.59 3.95 -1.45", "W -0.52 3.01 -2.60"]}}, "lone_adatom": {"binding_against_the_free_atom_eV": {"r²SCAN+rVV10": 1.13, "RPBE": 0.37, "PBEsol": 1.08}, "in_r²SCAN+rVV10": {"each_atom's_nearest_in_the_slab_ang": ["W 2.61, O 2.66, W 2.75, W 2.89"], "heights_over_the_clean_slab's_highest_atom_but_H_ang": [0.95], "largest_move_of_a_slab_atom_but_H_ang": 0.08, "bader_charge_e": 0.17, "atoms'_Hirshfeld_moments_muB": [0.0], "moment_of_the_cell_muB": 0.0, "work_function_eV": 4.8}}, "free_atom's_unpaired_electrons": {"r²SCAN+rVV10": 0.0, "RPBE": 0.0, "PBEsol": 0.0}, "bulk_metal_cohesive_energy_eV": {"r²SCAN+rVV10": 1.69, "RPBE": 0.74, "PBEsol": 1.58}, "clean_slab_in_r²SCAN+rVV10": {"work_function_eV": 5.13}, "other_runs": "Those of the lone adatom, the clean slab and the other references are in this pair's record of two atoms, and each smaller cluster's in its own.", "notes_on_the_results": {"doubts": ["With 4 and 5 Zn a learned potential gave a lower structure that came too near its periodic image, such as an endless chain, so a larger cell may hold a lower and longer shape."]}, "run_times": ["relaxations with a learned potential, and not DFT, 5 runs (77 atoms): 1 to 20 s each on one shared H100.", "search for a cluster's structures on the learned potential PET-MAD-S v1.6.0 (77 atoms): 295 s on 8 vCPUs (Intel Xeon).", "search for a cluster's structures on the learned potential PET-OMat-S v1.0.0 (77 atoms): 313 s on 8 vCPUs (Intel Xeon).", "r²SCAN+rVV10 points of a first look at a cluster, in the DFT code, 9 runs (77 atoms): 10 to 26 s each on one H100.", "r²SCAN+rVV10 points of a first look at a cluster (first steps chosen on PET-OMat-S v1.0.0, corrected to them), in the DFT code, 11 runs (77 atoms): 17 to 21 s each on one H100.", "r²SCAN+rVV10 points of a first look at a cluster (first steps chosen on PET-MAD-S v1.6.0, corrected to them), in the DFT code, 3 runs (77 atoms): 18 to 40 s each on one H100.", "r²SCAN+rVV10 points that relax a cluster (first steps chosen on PET-OMat-S v1.0.0, corrected to them), in the DFT code, 2 runs (77 atoms): 21 s each on one H100.", "r²SCAN+rVV10 points that relax a cluster, with the search for lower states (first steps chosen on PET-MAD-S v1.6.0, corrected to them), in the DFT code, 2 runs (77 atoms): 52 to 63 s each on one H100.", "r²SCAN+rVV10 points that relax a cluster, with the search for lower states, in the DFT code, 2 runs (77 atoms): 47 to 48 s each on one H100.", "RPBE points that relax a cluster, with the search for lower states (first steps chosen on PET-MAD-S v1.6.0, corrected to them), in the DFT code, 2 runs (77 atoms): 34 to 46 s each on one H100.", "PBEsol points that relax a cluster, with the search for lower states (first steps chosen on PET-MAD-S v1.6.0, corrected to them), in the DFT code, 2 runs (77 atoms): 32 to 35 s each on one H100.", "r²SCAN+rVV10 single points of a cluster lifted off its slab, with the search for lower states, in the DFT code, 2 runs (5 atoms): 10 to 11 s each on one H100."]}